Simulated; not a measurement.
{"material": "P-4m2 AlInAs₂(100) [zincblende (110)] on P-3m1 HfSe₂(0001)", "family": "junctions of semiconductors and insulators", "design": {"substrate": "HfSe2", "film": "AlInAs2", "fit": 1}, "method": "One abrupt interface between two stoichiometric slabs in vacuum, at 0 K, with the film strained to the substrate. Indices are on the axes of each space group's standard setting. Each crystal was relaxed beforehand in r²SCAN+rVV10 in VASP. The learned potential PET-MAD ranked its faces and endings, and with D3 chose the arrangement, and but for magnetic metals and some other magnets set the film's thinning and inner displacements and each slab's far face, which DFT holds as they are. r²SCAN+rVV10 in our DFT code (PAW, 480 eV, dipole correction) relaxed up to 6 Å on each side of the interface, and the same atoms of each slab alone, for up to three pairs of endings. The values are those of the pair with the highest work of separation less the cost of its two cuts, which is the potential's less what the bare slabs gain in DFT. Band edges are those of the unstrained bulk crystals in HSE06, plus any spin–orbit shift from r²SCAN in VASP, lined up by the atoms' potentials in each slab's middle, and followed to the interface along any field there.", "check_against_measurements": {"summary": "The valence offsets were compared with published measurements on 103 pairs, whatever face was measured, and the conduction offsets on 40, many of them derived from measured gaps. They were 0.91 and 0.93 eV off (root mean square). Half of the valence offsets were within 0.38 eV, but 19 missed by over 1 eV, and the worst by 3.9 eV. Sorted afterwards, those with a face that is said to be made neutral by a partly filled plane, or with a warning of a field, did no better than predicting no change, and those with a gap of over 6 eV were about 1.2 eV off. The work and the dipole are unchecked. About a fifth of the library was added after this comparison: most of its magnets, ordered alloys and semimetals, every crystal of over 24 atoms, and those with Pr, Nd or a noble gas.", "properties": {"valence offset": {"bar": "missed, with a mean error in a change of 0.92 eV, against a bar of 0.35 and 1.76 for predicting no change", "least_change_taken_as_resolved": "0.95 eV"}, "conduction offset": {"bar": "missed, with a mean error in a change of 0.70 eV, against a bar of 0.35 and 1.42 for predicting no change", "least_change_taken_as_resolved": "0.95 eV"}}}, "warnings": ["Under this face, AlInAs₂'s ordered cell has planes with unlike shares of In and Al, where a random alloy's are alike. So its bare levels and the values belong to this ordering and ending, and needn't be the alloy's.", "AlInAs₂ is a small ordered cell, which stands for a crystal whose mixed atoms are usually disordered. Its gap and band edges may differ from a random one's by a few tenths of an eV.", "Nothing tests how far the two crystals would react in time, or whether this interface could be grown. Other faces, endings or oxygen contents can give very different values."], "substrate": {"formula": "HfSe2", "space_group": "P-3m1", "lattice_lengths_A": [3.755, 3.755, 6.19], "face": "(0001)", "cells_in_the_ending": 1, "outer_planes_before_relaxing": "Se, Hf at 1.6 Å", "on_the_relaxed_bare_face": "each element's outermost atom lies at a depth of 0.0 Å for Se and 1.6 Å for Hf", "hse06_gap_eV": 1.0, "r2scan_rvv10_gap_without_spin_orbit_coupling_eV": 0.78, "spin_orbit_coupling_included": true, "bare_ionisation_energy_eV": 5.87, "bare_electron_affinity_eV": 4.87}, "film": {"formula": "AlInAs2", "space_group": "P-4m2", "lattice_lengths_A": [4.14, 4.14, 5.898], "face": "(100)", "cells_in_the_ending": 1, "outer_planes_before_relaxing": "InAs, AlAs at 2.1 Å", "on_the_relaxed_bare_face": "each element's outermost atom lies at a depth of 0.0 Å for As, 0.7 Å for In and 2.2 Å for Al", "note": "The lattice lengths are the unstrained crystal's, and the bare levels the strained film's.", "hse06_gap_eV": 1.4, "r2scan_rvv10_gap_without_spin_orbit_coupling_eV": 1.22, "spin_orbit_coupling_included": true, "bare_ionisation_energy_eV": 5.32, "bare_electron_affinity_eV": 3.92}, "fit": "5 cells of AlInAs₂(100) on 10 of HfSe₂(0001), with [021] along [5-4-10], in 122.1 Å² and 240 atoms; the film is strained by +4.4% and −4.2% in the plane and −0.7% along its normal", "values": {"valence_offset_eV": 0.44, "conduction_offset_eV": 0.84, "work_of_separation_J_per_m2": 0.23, "shortest_distance_across_A": 3.31, "interface_dipole_eV": -0.1, "alignment": "staggered (type II), with the lower conduction edge in HfSe₂ and the higher valence edge in AlInAs₂"}, "standard_errors": {}, "definitions": {"valence_offset_eV": "The film's valence edge less the substrate's.", "conduction_offset_eV": "The film's conduction edge less the substrate's.", "work_of_separation_J_per_m2": "The energy to part the interface into two relaxed slabs, with the film still strained.", "shortest_distance_across_A": "The shortest distance between an atom of the substrate and one of the film.", "interface_dipole_eV": "How far joining raises the film's levels against the substrate's, from where a common vacuum level puts them."}, "search": ["the learned potential PET-MAD, with D3's dispersion, relaxed 32 placings of 2 pairs of endings, and has a work of separation of 0.23 J/m² for this one", "HfSe₂ ends, before relaxing and in one cell of its face, in Se, Hf at 1.6 Å", "AlInAs₂ ends, before relaxing and in one cell of its face, in InAs, AlAs at 2.1 Å", "AlInAs₂'s indices are on its ordered cell's axes, and its (100) is the (110) face of its parent zincblende"], "other_endings": ["in the same DFT with AlInAs₂ ending in AlAs, InAs at 2.1 Å, which ranks 0.02 J/m² behind: valence offset +0.36 eV, conduction offset +0.76 eV, dipole −0.07 eV and work of separation 0.21 J/m², with a bare ionisation energy of 5.43 eV for AlInAs₂ and As–Se nearest across (its joined cell's furthest atom, of Al, moved 0.66 Å)"], "bonding": "shortest distance across 3.31 Å (As–Se, the film's atom first); contacts within 1.17 times their covalent radii and 0.7 Å of both atoms' shortest: none", "structure": {"cell_A": [[-1.877, 9.755, 0.0], [-11.264, -6.503, 0.0], [0.0, 0.0, 61.44]], "symbols": "Se Hf Se Se Hf Se Se Hf Se Se Hf Se Se Hf Se Se Hf Se Se Hf Se Se Hf Se Se Hf Se Se Hf Se Se Hf Se Se Hf Se Se Hf Se Se Hf Se Se Hf Se Se Hf Se Se Hf Se Se Hf Se Se Hf Se Se Hf Se Se Hf Se Se Hf Se Se Hf Se Se Hf Se Se Hf Se Se Hf Se Se Hf Se Se Hf Se Se Hf Se Se Hf Se Se Hf Se Se Hf Se Se Hf Se Se Hf Se Se Hf Se Se Hf Se Se Hf Se Se Hf Se Se Hf Se Se Hf Se Al As In As Al As In As Al As In As Al As In As Al As In As Al As In As Al As In As Al As In As Al As In As Al As In As Al As In As Al As In As Al As In As Al As In As Al As In As Al As In As Al As In As Al As In As Al As In As Al As In As Al As In As Al As In As Al As In As Al As In As Al As In As Al As In As Al As In As Al As In As Al As In As Al As In As", "substrate_atoms": 120, "positions_from_the_learned_potential_A": [[-7.51, -2.17, 6.77], [-9.39, -3.26, 8.33], [-9.39, -1.08, 9.88], [-7.51, -2.17, 12.99], [-9.39, -3.25, 14.54], [-9.39, -1.08, 16.1], [-7.51, -2.17, 19.18], [-9.39, -3.25, 20.73], [-9.39, -1.08, 22.29], [-7.52, -2.16, 25.42], [-9.4, -3.24, 26.98], [-9.4, -1.07, 28.54], [-9.39, 1.08, 6.77], [-11.27, -0.01, 8.33], [-11.27, 2.17, 9.88], [-9.39, 1.08, 12.99], [-11.26, -0.0, 14.54], [-11.26, 2.17, 16.1], [-9.39, 1.08, 19.18], [-11.26, -0.0, 20.73], [-11.26, 2.17, 22.29], [-9.38, 1.1, 25.43], [-11.28, 0.02, 26.95], [-11.29, 2.19, 28.49], [-3.76, -2.17, 6.77], [-7.51, 6.5, 8.33], [-5.63, -1.08, 9.88], [-3.75, -2.17, 12.99], [-7.51, 6.5, 14.54], [-5.63, -1.08, 16.1], [-3.75, -2.17, 19.18], [-7.51, 6.5, 20.73], [-5.63, -1.08, 22.29], [-5.63, 7.58, 25.37], [-5.63, -3.24, 26.93], [-5.6, -1.08, 28.49], [-5.63, 1.08, 6.77], [-7.51, -0.01, 8.33], [-7.51, 2.17, 9.88], [-5.63, 1.08, 12.99], [-7.51, -0.0, 14.54], [-7.51, 2.17, 16.1], [-5.63, 1.08, 19.18], [-7.51, -0.0, 20.73], [-7.51, 2.17, 22.29], [-5.65, 1.07, 25.38], [-7.5, 0.0, 26.98], [-7.48, 2.18, 28.54], [-7.51, 4.33, 6.77], [-9.39, 3.25, 8.33], [-7.51, -4.33, 9.88], [-7.51, 4.34, 12.99], [-9.39, 3.25, 14.54], [-9.39, 5.42, 16.1], [-7.51, 4.34, 19.18], [-9.39, 3.25, 20.73], [-9.39, 5.42, 22.29], [-7.54, 4.33, 25.39], [-9.38, 3.25, 26.98], [-7.48, -4.32, 28.56], [-1.88, 1.08, 6.77], [-3.76, -0.01, 8.33], [-3.76, 2.17, 9.88], [-1.88, 1.08, 12.99], [-3.75, -0.0, 14.54], [-3.75, 2.17, 16.1], [-1.88, 1.08, 19.18], [-3.75, -0.0, 20.73], [-3.75, 2.17, 22.29], [-1.87, 1.09, 25.37], [-3.75, -0.01, 26.91], [-3.76, 2.17, 28.45], [-3.76, 4.33, 6.77], [-5.64, 3.25, 8.33], [-5.63, 5.42, 9.88], [-3.75, 4.34, 12.99], [-5.63, 3.25, 14.54], [-5.63, 5.42, 16.1], [-3.75, 4.34, 19.18], [-5.63, 3.25, 20.73], [-5.63, 5.42, 22.29], [-3.74, 4.34, 25.36], [-5.64, 3.24, 26.9], [-5.61, 5.41, 28.43], [-9.39, -5.42, 6.77], [-1.88, 9.75, 8.33], [-11.27, -4.33, 9.88], [-9.39, -5.42, 12.99], [0.0, 0.0, 14.54], [-11.26, -4.34, 16.1], [-9.39, -5.42, 19.18], [0.0, 0.0, 20.73], [-11.26, -4.34, 22.29], [-9.36, -5.4, 25.42], [-0.01, 0.02, 26.92], [-11.29, -4.32, 28.48], [-11.27, -2.17, 6.77], [-1.88, 3.25, 8.33], [-1.88, 5.42, 9.88], [-11.26, -2.17, 12.99], [-1.88, 3.25, 14.54], [-1.88, 5.42, 16.1], [-11.26, -2.17, 19.18], [-1.88, 3.25, 20.73], [-1.88, 5.42, 22.29], [-11.24, -2.15, 25.4], [-1.87, 3.26, 26.92], [-1.89, 5.43, 28.5], [-1.88, 7.59, 6.77], [-3.76, 6.5, 8.33], [-1.88, -1.08, 9.88], [-1.88, 7.59, 12.99], [-3.75, 6.5, 14.54], [-3.75, 8.67, 16.1], [-1.88, 7.59, 19.18], [-3.75, 6.5, 20.73], [-3.75, 8.67, 22.29], [-1.87, 7.6, 25.38], [-3.75, 6.5, 26.92], [-1.88, -1.08, 28.5], [-6.11, -0.04, 53.9], [-6.86, 2.12, 54.67], [-5.83, 3.19, 52.47], [-7.33, -1.38, 52.29], [-6.37, -0.34, 50.26], [-6.91, 2.04, 50.32], [-5.82, 3.21, 48.23], [-7.32, -1.36, 48.23], [-6.38, -0.36, 46.18], [-6.93, 2.02, 46.18], [-5.82, 3.21, 44.12], [-7.32, -1.36, 44.12], [-6.38, -0.36, 42.07], [-6.93, 2.02, 42.06], [-5.82, 3.21, 40.01], [-7.32, -1.36, 40.01], [-6.38, -0.36, 37.95], [-6.93, 2.02, 37.95], [-5.8, 3.2, 35.91], [-7.3, -1.36, 35.89], [-6.39, -0.38, 33.78], [-6.92, 2.01, 33.82], [-5.54, 3.52, 32.24], [-7.18, -1.21, 31.62], [-10.24, -4.59, 53.9], [-10.99, -2.43, 54.67], [-9.96, -1.36, 52.47], [-0.2, 0.57, 52.29], [-10.5, -4.9, 50.26], [-11.04, -2.51, 50.32], [-9.95, -1.34, 48.23], [-0.19, 0.59, 48.23], [-10.51, -4.91, 46.18], [-11.06, -2.53, 46.18], [-9.95, -1.34, 44.12], [-0.19, 0.59, 44.12], [-10.51, -4.91, 42.07], [-11.06, -2.53, 42.06], [-9.95, -1.34, 40.01], [-0.19, 0.59, 40.01], [-10.51, -4.91, 37.95], [-11.06, -2.53, 37.95], [-9.93, -1.35, 35.9], [-0.16, 0.59, 35.89], [-10.52, -4.93, 33.78], [-11.06, -2.54, 33.81], [-9.65, -1.05, 32.24], [-11.31, -5.81, 31.63], [-4.99, 7.11, 53.9], [-3.86, -0.48, 54.67], [-2.83, 0.59, 52.47], [-6.21, 5.77, 52.29], [-5.24, 6.81, 50.26], [-3.91, -0.56, 50.32], [-2.81, 0.61, 48.23], [-6.2, 5.79, 48.23], [-5.26, 6.8, 46.18], [-3.93, -0.58, 46.18], [-2.81, 0.61, 44.12], [-6.2, 5.79, 44.12], [-5.26, 6.8, 42.07], [-3.93, -0.58, 42.06], [-2.81, 0.61, 40.01], [-6.2, 5.79, 40.01], [-5.26, 6.8, 37.95], [-3.93, -0.58, 37.95], [-2.79, 0.6, 35.92], [-6.17, 5.79, 35.91], [-5.28, 6.79, 33.81], [-3.92, -0.58, 33.83], [-2.52, 0.92, 32.25], [-6.07, 5.95, 31.66], [-9.12, 2.56, 53.9], [-9.86, 4.72, 54.67], [-6.96, -3.96, 52.47], [-10.34, 1.22, 52.29], [-9.37, 2.26, 50.26], [-9.92, 4.65, 50.32], [-6.94, -3.94, 48.23], [-10.33, 1.24, 48.23], [-9.39, 2.24, 46.18], [-9.94, 4.62, 46.18], [-6.94, -3.94, 44.12], [-10.33, 1.24, 44.12], [-9.39, 2.24, 42.07], [-9.94, 4.62, 42.06], [-6.94, -3.94, 40.01], [-10.33, 1.24, 40.01], [-9.39, 2.24, 37.95], [-9.94, 4.62, 37.95], [-6.93, -3.95, 35.9], [-10.3, 1.24, 35.9], [-9.38, 2.23, 33.79], [-9.93, 4.62, 33.81], [-6.69, -3.66, 32.17], [-10.18, 1.36, 31.65], [-1.98, 4.51, 53.9], [-2.73, 6.67, 54.67], [-1.7, 7.75, 52.47], [-3.2, 3.17, 52.29], [-2.24, 4.21, 50.26], [-2.78, 6.6, 50.32], [-1.69, 7.76, 48.23], [-3.19, 3.19, 48.23], [-2.25, 4.2, 46.18], [-2.8, 6.57, 46.18], [-1.69, 7.76, 44.12], [-3.19, 3.19, 44.12], [-2.25, 4.2, 42.07], [-2.8, 6.57, 42.06], [-1.69, 7.76, 40.01], [-3.19, 3.19, 40.01], [-2.25, 4.2, 37.95], [-2.8, 6.57, 37.95], [-1.67, 7.76, 35.92], [-3.16, 3.19, 35.9], [-2.26, 4.18, 33.79], [-2.81, 6.57, 33.84], [-12.66, 1.53, 32.26], [-3.05, 3.34, 31.63]], "relaxed_positions_A": [[-7.51, -2.17, 6.77], [-9.39, -3.26, 8.33], [-9.39, -1.08, 9.88], [-7.51, -2.17, 12.99], [-9.39, -3.25, 14.54], [-9.39, -1.08, 16.1], [-7.51, -2.17, 19.18], [-9.39, -3.25, 20.73], [-9.39, -1.08, 22.29], [-7.52, -2.16, 25.41], [-9.39, -3.24, 26.97], [-9.4, -1.07, 28.53], [-9.39, 1.08, 6.77], [-11.27, -0.01, 8.33], [-11.27, 2.17, 9.88], [-9.39, 1.08, 12.99], [-11.26, 0.0, 14.54], [-11.26, 2.17, 16.1], [-9.39, 1.08, 19.18], [-11.26, 0.0, 20.73], [-11.26, 2.17, 22.29], [-9.37, 1.09, 25.41], [-11.27, 0.02, 26.94], [-11.29, 2.18, 28.49], [-3.76, -2.17, 6.77], [-7.51, 6.5, 8.33], [-5.63, -1.08, 9.88], [-3.75, -2.17, 12.99], [-7.51, 6.5, 14.54], [-5.63, -1.08, 16.1], [-3.75, -2.17, 19.18], [-7.51, 6.5, 20.73], [-5.63, -1.08, 22.29], [-5.63, 7.59, 25.35], [-5.62, -3.25, 26.93], [-5.6, -1.09, 28.49], [-5.63, 1.08, 6.77], [-7.51, -0.01, 8.33], [-7.51, 2.17, 9.88], [-5.63, 1.08, 12.99], [-7.51, 0.0, 14.54], [-7.51, 2.17, 16.1], [-5.63, 1.08, 19.18], [-7.51, 0.0, 20.73], [-7.51, 2.17, 22.29], [-5.66, 1.08, 25.36], [-7.5, 0.0, 26.97], [-7.49, 2.18, 28.53], [-7.51, 4.33, 6.77], [-9.39, 3.25, 8.33], [-7.51, -4.33, 9.88], [-7.51, 4.34, 12.99], [-9.39, 3.25, 14.54], [-9.39, 5.42, 16.1], [-7.51, 4.34, 19.18], [-9.39, 3.25, 20.73], [-9.39, 5.42, 22.29], [-7.54, 4.34, 25.38], [-9.39, 3.25, 26.98], [-7.49, -4.32, 28.54], [-1.88, 1.08, 6.77], [-3.76, -0.01, 8.33], [-3.76, 2.17, 9.88], [-1.88, 1.08, 12.99], [-3.75, 0.0, 14.54], [-3.75, 2.17, 16.1], [-1.88, 1.08, 19.18], [-3.75, 0.0, 20.73], [-3.75, 2.17, 22.29], [-1.87, 1.09, 25.35], [-3.76, 0.0, 26.9], [-3.76, 2.16, 28.45], [-3.76, 4.33, 6.77], [-5.64, 3.25, 8.33], [-5.63, 5.42, 9.88], [-3.75, 4.34, 12.99], [-5.63, 3.25, 14.54], [-5.63, 5.42, 16.1], [-3.75, 4.34, 19.18], [-5.63, 3.25, 20.73], [-5.63, 5.42, 22.29], [-3.74, 4.34, 25.35], [-5.63, 3.26, 26.9], [-5.61, 5.41, 28.44], [-9.39, -5.42, 6.77], [-1.88, 9.75, 8.33], [-11.27, -4.33, 9.88], [-9.39, -5.42, 12.99], [0.0, 0.0, 14.54], [-11.26, -4.34, 16.1], [-9.39, -5.42, 19.18], [0.0, 0.0, 20.73], [-11.26, -4.34, 22.29], [-9.37, -5.4, 25.4], [-0.0, 0.02, 26.92], [-11.28, -4.32, 28.48], [-11.27, -2.17, 6.77], [-1.88, 3.25, 8.33], [-1.88, 5.42, 9.88], [-11.26, -2.17, 12.99], [-1.88, 3.25, 14.54], [-1.88, 5.42, 16.1], [-11.26, -2.17, 19.18], [-1.88, 3.25, 20.73], [-1.88, 5.42, 22.29], [-11.25, -2.15, 25.38], [-1.88, 3.26, 26.91], [-1.89, 5.42, 28.49], [-1.88, 7.59, 6.77], [-3.76, 6.5, 8.33], [-1.88, -1.08, 9.88], [-1.88, 7.59, 12.99], [-3.75, 6.5, 14.54], [-3.75, 8.67, 16.1], [-1.88, 7.59, 19.18], [-3.75, 6.5, 20.73], [-3.75, 8.67, 22.29], [-1.87, 7.6, 25.36], [-3.75, 6.51, 26.91], [-1.88, -1.08, 28.48], [-6.1, -0.04, 53.91], [-6.85, 2.12, 54.67], [-5.82, 3.2, 52.48], [-7.32, -1.38, 52.3], [-6.36, -0.34, 50.27], [-6.9, 2.05, 50.33], [-5.8, 3.22, 48.24], [-7.31, -1.36, 48.24], [-6.37, -0.35, 46.18], [-6.92, 2.02, 46.18], [-5.8, 3.22, 44.13], [-7.31, -1.36, 44.13], [-6.37, -0.35, 42.07], [-6.92, 2.02, 42.07], [-5.8, 3.22, 40.02], [-7.31, -1.36, 40.02], [-6.37, -0.35, 37.96], [-6.92, 2.02, 37.96], [-5.8, 3.21, 35.91], [-7.3, -1.36, 35.9], [-6.39, -0.38, 33.8], [-6.93, 2.01, 33.83], [-5.53, 3.51, 32.26], [-7.19, -1.22, 31.64], [-10.23, -4.59, 53.91], [-10.98, -2.43, 54.67], [-9.95, -1.35, 52.48], [-0.18, 0.57, 52.3], [-10.49, -4.89, 50.27], [-11.03, -2.5, 50.33], [-9.93, -1.34, 48.24], [-0.17, 0.59, 48.24], [-10.5, -4.9, 46.18], [-11.05, -2.53, 46.18], [-9.93, -1.34, 44.13], [-0.17, 0.59, 44.13], [-10.5, -4.9, 42.07], [-11.05, -2.53, 42.07], [-9.93, -1.34, 40.02], [-0.17, 0.59, 40.02], [-10.5, -4.9, 37.96], [-11.05, -2.53, 37.96], [-9.93, -1.34, 35.91], [-0.16, 0.59, 35.91], [-10.52, -4.94, 33.8], [-11.06, -2.55, 33.83], [-9.66, -1.06, 32.25], [-11.31, -5.81, 31.64], [-4.97, 7.12, 53.91], [-3.84, -0.48, 54.67], [-2.81, 0.6, 52.48], [-6.19, 5.78, 52.3], [-5.23, 6.82, 50.27], [-3.89, -0.55, 50.33], [-2.8, 0.62, 48.24], [-6.18, 5.79, 48.24], [-5.24, 6.8, 46.18], [-3.91, -0.58, 46.18], [-2.8, 0.62, 44.13], [-6.18, 5.79, 44.13], [-5.24, 6.8, 42.07], [-3.91, -0.58, 42.07], [-2.8, 0.62, 40.02], [-6.18, 5.79, 40.02], [-5.24, 6.8, 37.96], [-3.91, -0.58, 37.96], [-2.79, 0.61, 35.92], [-6.18, 5.79, 35.92], [-5.27, 6.79, 33.83], [-3.93, -0.58, 33.84], [-2.52, 0.91, 32.25], [-6.07, 5.94, 31.67], [-9.1, 2.56, 53.91], [-9.85, 4.72, 54.67], [-6.94, -3.96, 52.48], [-10.32, 1.22, 52.3], [-9.36, 2.26, 50.27], [-9.9, 4.65, 50.33], [-6.93, -3.94, 48.24], [-10.31, 1.24, 48.24], [-9.37, 2.25, 46.18], [-9.92, 4.63, 46.18], [-6.93, -3.94, 44.13], [-10.31, 1.24, 44.13], [-9.37, 2.25, 42.07], [-9.92, 4.63, 42.07], [-6.93, -3.94, 40.02], [-10.31, 1.24, 40.02], [-9.37, 2.25, 37.96], [-9.92, 4.63, 37.96], [-6.93, -3.94, 35.91], [-10.3, 1.24, 35.91], [-9.39, 2.22, 33.8], [-9.94, 4.61, 33.83], [-6.69, -3.65, 32.22], [-10.18, 1.36, 31.65], [-1.97, 4.51, 53.91], [-2.72, 6.67, 54.67], [-1.68, 7.75, 52.48], [-3.19, 3.17, 52.3], [-2.23, 4.21, 50.27], [-2.77, 6.6, 50.33], [-1.67, 7.77, 48.24], [-3.18, 3.19, 48.24], [-2.24, 4.2, 46.18], [-2.79, 6.58, 46.18], [-1.67, 7.77, 44.13], [-3.18, 3.19, 44.13], [-2.24, 4.2, 42.07], [-2.79, 6.58, 42.07], [-1.67, 7.77, 40.02], [-3.18, 3.19, 40.02], [-2.24, 4.2, 37.96], [-2.79, 6.58, 37.96], [-1.66, 7.77, 35.92], [-3.17, 3.19, 35.91], [-2.26, 4.18, 33.81], [-2.81, 6.56, 33.85], [-12.66, 1.53, 32.27], [-3.05, 3.34, 31.65]], "largest_force_eV_per_A": 0.023}, "run_times": ["structure search with the learned potential PET-MAD and D3 (240 atoms): 354 s on 16 vCPUs (AMD EPYC).", "r²SCAN+rVV10 potentials and edges of a bulk crystal in our DFT code, 2 runs (3 to 4 atoms): 3 to 4 s each on 16 vCPUs (AMD EPYC).", "HSE06 band edges of a bulk crystal in our DFT code, 2 runs (3 to 4 atoms): 6 to 7 s each on 16 vCPUs (AMD EPYC).", "r²SCAN+rVV10 relaxation of a slab in our DFT code, 5 runs (120 to 240 atoms): 179 to 1,570 s each on 16 vCPUs (Intel Xeon).", "r²SCAN+rVV10 single point of a slab in our DFT code, 5 runs (120 to 240 atoms): 97 to 941 s each on 16 vCPUs (Intel Xeon)."]}